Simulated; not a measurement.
{"material": "P6₃mc CdSe(11-20) on Ibam Ba₂ZnBi₂(010)", "family": "junctions of semiconductors and insulators", "design": {"substrate": "Ba2ZnBi2", "film": "CdSe", "fit": 1}, "method": "One abrupt interface between two stoichiometric slabs in vacuum, at 0 K, with the film strained to the substrate. Indices are on the axes of each space group's standard setting. Each crystal was relaxed beforehand in r²SCAN+rVV10 in VASP. The learned potential PET-MAD ranked its faces and endings, and with D3 chose the arrangement, and but for magnetic metals and some other magnets set the film's thinning and inner displacements and each slab's far face, which DFT holds as they are. r²SCAN+rVV10 in our DFT code (PAW, 480 eV, dipole correction) relaxed up to 6 Å on each side of the interface, and the same atoms of each slab alone, for up to three pairs of endings. The values are those of the pair with the highest work of separation less the cost of its two cuts, which is the potential's less what the bare slabs gain in DFT. Band edges are those of the unstrained bulk crystals in HSE06, plus any spin–orbit shift from r²SCAN in VASP, lined up by the atoms' potentials in each slab's middle, and followed to the interface along any field there.", "check_against_measurements": {"summary": "The valence offsets were compared with published measurements on 103 pairs, whatever face was measured, and the conduction offsets on 40, many of them derived from measured gaps. They were 0.91 and 0.93 eV off (root mean square). Half of the valence offsets were within 0.38 eV, but 19 missed by over 1 eV, and the worst by 3.9 eV. Sorted afterwards, those with a face that is said to be made neutral by a partly filled plane, or with a warning of a field, did no better than predicting no change, and those with a gap of over 6 eV were about 1.2 eV off. The work and the dipole are unchecked. About a fifth of the library was added after this comparison: most of its magnets, ordered alloys and semimetals, every crystal of over 24 atoms, and those with Pr, Nd or a noble gas.", "properties": {"valence offset": {"bar": "missed, with a mean error in a change of 0.92 eV, against a bar of 0.35 and 1.76 for predicting no change", "least_change_taken_as_resolved": "0.95 eV"}, "conduction offset": {"bar": "missed, with a mean error in a change of 0.70 eV, against a bar of 0.35 and 1.42 for predicting no change", "least_change_taken_as_resolved": "0.95 eV"}}}, "known_limit": "Our DFT code often warns that a k-mesh, which is shifted off Γ, lacks the crystal's symmetry. For 107 bulk crystals with that warning, the HSE06 gaps were within 0.1 eV of VASP's. Its effect on the slabs is untested.", "warnings": ["Spin–orbit coupling may close or invert Ba₂ZnBi₂'s gap, which these edges don't allow for, so they may be out by a few tenths of an eV.", "Nothing tests how far the two crystals would react in time, or whether this interface could be grown. Other faces, endings or oxygen contents can give very different values."], "substrate": {"formula": "Ba2ZnBi2", "space_group": "Ibam", "lattice_lengths_A": [7.304, 14.387, 7.094], "face": "(010)", "cells_in_the_ending": 1, "outer_planes_before_relaxing": "Ba₂, Bi₂ at 0.3 Å, Zn₂ at 1.9 Å", "on_the_relaxed_bare_face": "each element's outermost atom lies at a depth of 0.0 Å for Ba, 0.2 Å for Bi and 1.9 Å for Zn", "hse06_gap_eV": 0.03, "r2scan_rvv10_gap_without_spin_orbit_coupling_eV": 0.37, "spin_orbit_coupling_included": true, "bare_ionisation_energy_eV": 2.59, "bare_electron_affinity_eV": 2.56}, "film": {"formula": "CdSe", "space_group": "P6_3mc", "lattice_lengths_A": [4.328, 4.328, 7.049], "face": "(11-20)", "cells_in_the_ending": 1, "outer_planes_before_relaxing": "Cd₂Se₂, Cd₂Se₂ at 2.2 Å", "on_the_relaxed_bare_face": "each element's outermost atom lies at a depth of 0.0 Å for Se and 0.7 Å for Cd", "note": "The lattice lengths are the unstrained crystal's, and the bare levels the strained film's.", "hse06_gap_eV": 1.46, "r2scan_rvv10_gap_without_spin_orbit_coupling_eV": 1.08, "spin_orbit_coupling_included": true, "bare_ionisation_energy_eV": 6.11, "bare_electron_affinity_eV": 4.66}, "fit": "1 cell of CdSe(11-20) on 1 of Ba₂ZnBi₂(010), with [0001] along [001], in 51.8 Å² and 84 atoms; the film is strained by +0.6% and −2.6% in the plane and +1.2% along its normal", "values": {"valence_offset_eV": -1.24, "conduction_offset_eV": 0.19, "work_of_separation_J_per_m2": 0.78, "shortest_distance_across_A": 3.0, "interface_dipole_eV": 2.28, "alignment": "straddling (type I), with the lower conduction edge in Ba₂ZnBi₂ and the higher valence edge in Ba₂ZnBi₂"}, "standard_errors": {}, "definitions": {"valence_offset_eV": "The film's valence edge less the substrate's.", "conduction_offset_eV": "The film's conduction edge less the substrate's.", "work_of_separation_J_per_m2": "The energy to part the interface into two relaxed slabs, with the film still strained.", "shortest_distance_across_A": "The shortest distance between an atom of the substrate and one of the film.", "interface_dipole_eV": "How far joining raises the film's levels against the substrate's, from where a common vacuum level puts them."}, "search": ["the learned potential PET-MAD, with D3's dispersion, relaxed 32 placings, and has a work of separation of 0.79 J/m² for this one", "Ba₂ZnBi₂ ends, before relaxing and in one cell of its face, in Ba₂, Bi₂ at 0.3 Å, Zn₂ at 1.9 Å", "CdSe ends, before relaxing and in one cell of its face, in Cd₂Se₂, Cd₂Se₂ at 2.2 Å"], "other_endings": [], "bonding": "shortest distance across 3.00 Å (Cd–Bi, the film's atom first); contacts within 1.17 times their covalent radii and 0.7 Å of both atoms' shortest: Cd–Bi 3.9 per nm² at 3.00–3.01 Å, Se–Ba 3.9 per nm² at 3.07 Å", "structure": {"cell_A": [[7.094, 0.0, 0.0], [0.0, 7.304, 0.0], [0.0, 0.0, 64.0]], "symbols": "Ba Ba Bi Bi Zn Zn Bi Bi Ba Ba Ba Ba Bi Bi Zn Zn Bi Bi Ba Ba Ba Ba Bi Bi Zn Zn Bi Bi Ba Ba Ba Ba Bi Bi Zn Zn Bi Bi Ba Ba Cd Cd Se Se Cd Cd Se Se Cd Cd Se Se Cd Cd Se Se Cd Cd Se Se Cd Cd Se Se Cd Cd Se Se Cd Cd Se Se Cd Cd Se Se Cd Cd Se Se Cd Cd Se Se", "substrate_atoms": 40, "positions_from_the_learned_potential_A": [[3.54, 5.75, 6.89], [0.0, 1.57, 6.9], [7.09, 5.17, 7.15], [3.55, 2.15, 7.15], [5.32, 3.66, 8.8], [1.77, 3.66, 8.81], [0.0, 2.12, 10.4], [3.55, 5.18, 10.4], [3.55, 1.51, 10.76], [0.0, 5.79, 10.76], [7.09, 2.14, 14.05], [3.55, 5.16, 14.05], [3.55, 1.53, 14.38], [0.0, 5.78, 14.38], [1.77, 0.0, 16.0], [5.32, 0.0, 16.0], [3.55, 5.78, 17.62], [7.09, 1.53, 17.62], [0.0, 5.16, 17.95], [3.55, 2.14, 17.95], [3.55, 5.79, 21.25], [7.09, 1.51, 21.25], [0.0, 5.18, 21.57], [3.55, 2.12, 21.57], [5.32, 3.65, 23.2], [1.77, 3.65, 23.2], [7.09, 2.12, 24.82], [3.55, 5.18, 24.82], [3.55, 1.51, 25.14], [0.0, 5.79, 25.14], [7.09, 2.13, 28.44], [3.54, 5.16, 28.44], [3.54, 1.5, 28.8], [7.09, 5.8, 28.8], [1.76, 7.29, 30.44], [5.31, 0.01, 30.44], [3.56, 5.7, 31.98], [0.01, 1.58, 31.98], [7.05, 5.14, 32.37], [3.5, 2.14, 32.38], [2.87, 6.5, 56.41], [6.42, 0.77, 56.41], [0.48, 5.89, 57.11], [4.03, 1.39, 57.11], [3.26, 2.44, 54.83], [6.81, 4.85, 54.83], [0.58, 2.35, 54.73], [4.13, 4.94, 54.73], [3.24, 6.09, 52.52], [6.79, 1.2, 52.52], [0.59, 6.02, 52.6], [4.14, 1.26, 52.59], [3.27, 2.41, 50.38], [6.82, 4.87, 50.38], [0.62, 2.4, 50.38], [4.17, 4.89, 50.38], [3.27, 6.06, 48.19], [6.82, 1.22, 48.19], [0.62, 6.05, 48.19], [4.17, 1.24, 48.19], [3.27, 2.41, 46.0], [6.82, 4.87, 46.0], [0.62, 2.4, 46.0], [4.17, 4.89, 46.0], [3.27, 6.06, 43.81], [6.82, 1.22, 43.81], [0.62, 6.05, 43.81], [4.17, 1.24, 43.81], [3.27, 2.41, 41.62], [6.82, 4.87, 41.62], [0.62, 2.4, 41.62], [4.17, 4.89, 41.62], [3.32, 6.06, 39.4], [6.86, 1.22, 39.4], [0.66, 6.04, 39.47], [4.21, 1.24, 39.47], [3.25, 2.49, 37.38], [6.8, 4.79, 37.38], [0.63, 2.34, 37.16], [4.18, 4.94, 37.16], [3.34, 6.2, 34.93], [6.89, 1.07, 34.94], [0.71, 5.93, 35.24], [4.26, 1.34, 35.25]], "relaxed_positions_A": [[3.54, 5.75, 6.89], [0.0, 1.57, 6.9], [7.09, 5.17, 7.15], [3.55, 2.15, 7.15], [5.32, 3.66, 8.8], [1.77, 3.66, 8.81], [0.0, 2.12, 10.4], [3.55, 5.18, 10.4], [3.55, 1.51, 10.76], [0.0, 5.79, 10.76], [7.09, 2.14, 14.05], [3.55, 5.16, 14.05], [3.55, 1.53, 14.38], [0.0, 5.78, 14.38], [1.77, 0.0, 16.0], [5.32, 0.0, 16.0], [3.55, 5.78, 17.62], [7.09, 1.53, 17.62], [0.0, 5.16, 17.95], [3.55, 2.14, 17.95], [3.55, 5.79, 21.25], [7.09, 1.51, 21.25], [0.0, 5.18, 21.57], [3.55, 2.12, 21.57], [5.32, 3.65, 23.2], [1.77, 3.65, 23.2], [7.09, 2.12, 24.82], [3.55, 5.18, 24.82], [3.55, 1.51, 25.14], [0.0, 5.79, 25.14], [7.09, 2.13, 28.44], [3.54, 5.16, 28.44], [3.54, 1.5, 28.8], [7.09, 5.8, 28.8], [1.76, 7.29, 30.44], [5.31, 0.01, 30.44], [3.56, 5.7, 31.98], [0.01, 1.58, 31.98], [7.05, 5.14, 32.37], [3.5, 2.14, 32.38], [2.87, 6.5, 56.41], [6.42, 0.77, 56.41], [0.48, 5.89, 57.11], [4.03, 1.39, 57.11], [3.26, 2.44, 54.83], [6.81, 4.85, 54.83], [0.58, 2.35, 54.73], [4.13, 4.94, 54.73], [3.24, 6.09, 52.52], [6.79, 1.2, 52.52], [0.59, 6.02, 52.6], [4.14, 1.26, 52.59], [3.27, 2.41, 50.38], [6.82, 4.87, 50.38], [0.62, 2.4, 50.38], [4.17, 4.89, 50.38], [3.27, 6.06, 48.19], [6.82, 1.22, 48.19], [0.62, 6.05, 48.19], [4.17, 1.24, 48.19], [3.27, 2.41, 46.0], [6.82, 4.87, 46.0], [0.62, 2.4, 46.0], [4.17, 4.89, 46.0], [3.27, 6.06, 43.81], [6.82, 1.22, 43.81], [0.62, 6.05, 43.81], [4.17, 1.24, 43.81], [3.27, 2.41, 41.62], [6.82, 4.87, 41.62], [0.62, 2.4, 41.62], [4.17, 4.89, 41.62], [3.32, 6.06, 39.4], [6.86, 1.22, 39.4], [0.66, 6.04, 39.47], [4.21, 1.24, 39.47], [3.25, 2.49, 37.38], [6.8, 4.79, 37.38], [0.63, 2.34, 37.16], [4.18, 4.94, 37.16], [3.34, 6.2, 34.93], [6.89, 1.07, 34.94], [0.71, 5.93, 35.24], [4.26, 1.34, 35.25]], "largest_force_eV_per_A": 0.077}, "run_times": ["structure search with the learned potential PET-MAD and D3 (84 atoms): 262 s on 16 vCPUs (AMD EPYC).", "r²SCAN+rVV10 potentials and edges of a bulk crystal in our DFT code, 2 runs (4 to 10 atoms): 6 to 13 s each on 16 vCPUs (AMD EPYC).", "HSE06 band edges of a bulk crystal in our DFT code, 2 runs (4 to 10 atoms): 21 to 26 s each on 16 vCPUs (AMD EPYC, Intel Xeon).", "r²SCAN+rVV10 relaxation of a slab in our DFT code, 3 runs (40 to 84 atoms): 46 to 57 s each on 16 vCPUs (Intel Xeon).", "r²SCAN+rVV10 single point of a slab in our DFT code, 3 runs (40 to 84 atoms): 86 to 206 s each on 16 vCPUs (Intel Xeon)."]}